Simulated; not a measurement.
{"formula": "AuScS2", "space_group": "R3m", "property": "lattice thermal conductivity", "of": {"temperature_K": 300}, "method": {"name": "harmonic phonons by finite displacements in r²SCAN", "program": "Our DFT code for the forces and phonopy 4.13 for the interpolation, with our own scripts for the force constants and sums", "known_error": "In our tests of r²SCAN, 11 of 136 crystals with a measured structure had an imaginary mode, and in 7 crystals whose lowest mode was at 20i to 73i cm⁻¹, VASP's lay within 9 cm⁻¹ of it."}, "notes": ["The values leave out spin–orbit coupling."], "caution": "Some of these results are doubtful; see the notes after them.", "structure": {"cell": {"a": 3.737, "c": 20.407}, "sites": [["Au", "3a", 0, 0, 0], ["Sc", "3a", 0, 0, 0.1524], ["S", "3a", 0, 0, 0.4129], ["S", "3a", 0, 0, 0.886]], "relaxed_in": "r²SCAN", "starting_structure": "a guess, made by putting other elements into another crystal's structure, and relaxing or resizing it with learned potentials"}, "values": {"conductivity_W_per_m_K": null}, "ground_state": {"method": "r²SCAN", "program": "our DFT code", "energy_above_hull_meV_per_atom": 162, "magnetic_order": "none"}, "notes_on_the_results": {"notes": ["No conductivity was calculated, since the Boltzmann equation needs every phonon to be real.", "There are imaginary modes at 8 of the 8 wavevectors that were calculated. The lowest calculated mode is 77i cm⁻¹ at Γ. It has 44% of its kinetic energy on S, 35% on Au and 20% on Sc, and moves the atoms mostly perpendicular to c. S moves furthest. So the crystal would distort at 0 K, unless zero-point motion prevents it. Heat can make such a structure stable, which harmonic phonons can't show.", "The remaining notes are on the crystal's structure and ground state.", "Learned potentials relaxed some other structures of this formula and put them higher, and DFT didn't calculate them, so one may still be lower.", "At its size, the gap in r²SCAN is typically 20 to 40% too narrow, by our tests, and can be under half the real one."]}, "run_times": {"this_property": ["Our DFT code, r²SCAN single point, 9 runs (4 atoms, 800 k-points): 12 to 31 s each on 4 vCPUs (AMD EPYC), summing to 3.5 min.", "Our DFT code, r²SCAN single point, 48 runs: from 13 s (8 atoms, 400 k-points) to 38 s (16 atoms, 200 k-points) on 16 vCPUs, summing to 19 min.", "Our DFT code, r²SCAN DFPT permittivity and Born charges with their ground state (4 atoms, 196 k-points, further k-points of its own for the field's response): 35 s on 4 vCPUs (AMD EPYC).", "phonopy, phonon spectrum and thermal properties from given force constants (4 atoms): 2 s on 4 vCPUs (AMD EPYC).", "phonopy, phonon density of states from given force constants (4 atoms): 2 s on 4 vCPUs (AMD EPYC).", "Together these used 5.3 vCPU-hours."]}}